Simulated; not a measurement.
{"formula": "Hf2In", "space_group": "I4/mmm", "property": "plasma frequency and Fermi velocity", "method": {"name": "r²SCAN", "program": "The DFT code and BoltzTraP2 26.3.1", "known_error": "In our tests on 28 metals, its plasma frequencies missed the measured ones by 13% in the median and were mostly too high, most of all in the magnets Fe and FeSn, at 1.7 and 2.6 times the measured."}, "notes": ["BoltzTraP2 interpolated the bands from 264 irreducible k-points. The sums over the Fermi surface are at 300 K, without spin–orbit coupling. The plasma frequency is Drude's, unscreened. All electrons are taken to have one mean free path λ, which isn't calculated. Correlations that make electrons heavier are left out."], "values": {"plasma_frequency_eV": 4.65, "rms_fermi_velocity_1e5_m_per_s": 4.51, "resistivity_times_mean_free_path_1e-16_ohm_m2": 11.4, "lowest_plasma_frequency_eV": 3.88, "highest_plasma_frequency_eV": 5.0, "resistivity_times_mean_free_path_along_best_axis_1e-16_ohm_m2": 9.82, "resistivity_times_mean_free_path_along_worst_axis_1e-16_ohm_m2": 16.9}, "structure": {"cell": {"a": 3.091, "c": 13.8}, "sites": [["Hf", "4e", 0, 0, 0.329], ["In", "2a", 0, 0, 0]], "relaxed_in": "r²SCAN", "starting_structure": "a guess, made by putting other elements into another crystal's structure, and relaxing or resizing it with learned potentials"}, "ground_state": {"method": "r²SCAN", "program": "dft", "energy_above_hull_meV_per_atom": 0, "magnetic_order": "none"}, "notes_on_the_results": {"notes": ["The plasma frequency is 5.00 eV in the ab plane and 3.88 along c, with a root mean square of 4.65. On their own k-mesh, these sums have 0.90 states per eV and atom at the Fermi level.", "The resistivity times λ is 9.82 × 10⁻¹⁶ Ω m² in the ab plane and 16.9 along c, with a harmonic mean of 11.4."]}, "run_times": {"this_property": ["r²SCAN single point with band energies, 3 runs (3 atoms, 675 k-points): from 8 s (bands at 108 k-points) to 14 s (bands at 320 k-points) on 4 vCPUs (AMD EPYC), summing to 33 s.", "BoltzTraP2, band interpolation and Boltzmann transport, 2 runs (3 atoms, 3 bands): 6 s (108 irreducible k-points) and 7 s (264 irreducible k-points) on 4 vCPUs (Intel Xeon).", "Together these used 3.1 vCPU-minutes."]}}